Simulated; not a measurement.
{"property": "how strain changes a point defect's energies", "host": "4H-SiC", "formula": "SiC", "defect": "B on a site of Si paired with Be on a site of Si", "symbol": "B_Si–Be_Si", "method": "Plane-wave PAW DFT, in a supercell of 400 sites with one k-point at Γ, Gaussian smearing of 0.01 eV and no symmetry, at 0 K and without vibrations, dispersion or spin–orbit coupling. Each charge starts from its own lowest site, structure and spin, which a search of many sites, rebonded shapes and random moves had found in r²SCAN and HSE06, without strain and with an older build. HSE06 relaxed the atoms to 0.005 eV/Å without strain, and to 0.01 at each strain of the series. DD-r²SCAN and r²SCAN each moved the atoms again, without strain. Each method has its own lattice and elastic constants, and its cutoff's middle is 390 eV in HSE06, 450 eV in DD-r²SCAN and 450 eV in r²SCAN. DD-r²SCAN is a dielectric-dependent global hybrid on r²SCAN, whose 15.1% of exact exchange is the inverse of r²SCAN's optical permittivity. G₀W₀ gives only the slope of the host's gap, on r²SCAN's orbitals and lattice and among 6×6×2 k-points. Each relaxed cell was searched for lower electronic states, with an open shell's net spin held. A strained one starts from the unstrained structure and magnetic order, so another form may come lower under strain. Dipoles come from the stress less the perfect supercell's, averaged over the defect's own symmetry. Charged formation energies have Kumagai and Oba's correction, with r²SCAN's static permittivity and its slope in the strain. Their dipoles take the band edge's own slope, in place of the program's estimated offset.", "known_error": "Against measurements, and as a share of their mean size, HSE06 missed the volumes of 12 dopants in Si, Ge, GaAs and diamond by 20% on average, the pressure shifts of 16 levels in Si, Ge, GaAs and InP by 19%, and the traceless dipoles of 6 defects in Si and diamond by 26%, with every clear sign right. Most of those levels' shifts are largely the band's own. No other host was checked, and so no oxide or nitride.", "definitions": "Strain and stress are positive in tension. The conventional cell's a lies along x and its b in the plane of x and y, and tensors are listed as xx, yy, zz, yz, xz and xy. The elastic dipole is minus the formation energy's slope in the strain, with the atoms' chemical potentials fixed. The relaxation volume is that energy's slope in the pressure, where 1 Å³ is 6.24 meV/GPa. It's the crystal's change of volume at a fixed number of sites. An atom's listed neighbours are only its nearest, and may leave out bonds that are over about a tenth longer. A charged defect's values depend on where its electrons go, and have the Fermi level tied to the valence band's top unless they name the conduction band. Where a strain splits either edge, dipoles and slopes take its mean, while the series takes the highest valence state and the lowest conduction one. Under biaxial strain the crystal is a film on the named plane with a free face, and under uniaxial stress a bar along the named direction with free sides, both by linear elasticity. Slopes are for the printed orientation under each equivalent plane or direction. The series takes at each sign the one that lowers the energy most, as if the defect could turn. Each charge is oriented and turned by itself, so the difference of two charges' printed slopes needn't be a level's. The values hold only for the printed form and its copies under the host's symmetry. Any form on an unlike site or along an unlike bond (basal instead of along c, or the reverse) wasn't strained, though it can lie close in energy and have slopes of the other sign.", "notes": ["At the charge -2: In the search this pair lay above its separated parts at every Fermi level, so it isn't bound, and would last only while they can't move.", "By the search it can also take the charge -3, at which it wasn't strained."], "host_crystal": {"space_group": "P6_3mc", "a_b_c_Å": {"HSE06": [3.073, 3.073, 10.056], "DD-r²SCAN": [3.069, 3.069, 10.048], "r²SCAN": [3.078, 3.078, 10.077]}, "volume_per_atom_Å3": {"HSE06": 10.28, "DD-r²SCAN": 10.25, "r²SCAN": 10.33}, "bulk_modulus_GPa": {"HSE06": 233, "DD-r²SCAN": 235, "r²SCAN": 227}, "elastic_constants_in_HSE06_GPa": {"C11": 528, "C12": 115, "C13": 58, "C33": 577, "C44": 171, "C66": 207}, "band_gap_eV": {"HSE06": 3.15, "DD-r²SCAN": 3.51, "r²SCAN": 2.61}, "gap_under_pressure_meV_per_GPa": {"HSE06": 2.4, "DD-r²SCAN": 3.0, "r²SCAN": 2.2, "G₀W₀": 4.4}, "dipole_to_add_per_unit_charge_for_the_conduction_band_in_HSE06_eV": [-2.6, -2.6, 6.7, 0.0, 0.0, 0.0]}, "states": [{"charge": 0, "net_spin_μB": 1, "structure_in_HSE06": {"point_group_within_0.04_Å": "1", "in_words": "One Be has 3 C at 1.73 to 1.86 Å, and lies 0.36 Å from a site of Si, which in the perfect crystal has 4 neighbours at a mean 1.89 Å. One B has 3 C at 1.59 to 1.70 Å, and lies 0.15 Å from a site of Si, which in the perfect crystal has 4 neighbours at a mean 1.89 Å. The host's other largest moves are C by 0.50 Å. The largest moments, in μB, are 0.19 on C and 0.11 on C.", "nearest_atoms_Å": ["Be -0.81 -1.44 0.05", "B 0.81 1.44 -0.05", "C -0.57 1.10 -0.78", "C 2.19 0.71 -0.70", "C 0.76 1.53 1.65", "C -0.79 -1.13 1.75", "C -2.32 -2.02 -0.77", "C 0.75 -2.02 -0.78"]}, "Bader_charges_and_volumes_in_HSE06": "Be +1.64 e and 2.1 Å³; B +1.76 e and 3.2 Å³; the perfect host's C -2.87 e and 16.3 Å³; the perfect host's Si +2.87 e and 4.3 Å³", "elastic_dipole_eV": {"HSE06": [-14.3, -6.8, -4.3, -2.6, 0.3, -2.7], "DD-r²SCAN": [-14.1, -6.4, -3.9, -2.5, 0.3, -2.5], "r²SCAN": [-14.0, -7.5, -4.3, -1.6, -0.1, -1.3]}, "relaxation_volume_Å3": {"HSE06": -5.8, "DD-r²SCAN": -5.5, "r²SCAN": -6.0}, "slopes_of_the_formation_energy": {"meV_per_%_of_biaxial_strain": {"(0 0 1)": {"HSE06": 202, "DD-r²SCAN": 197, "r²SCAN": 207}}, "meV_per_%_of_strain_under_uniaxial_stress": {"[1 0 0]": {"HSE06": 126, "DD-r²SCAN": 125, "r²SCAN": 122}, "[1 1 0]": {"HSE06": 86, "DD-r²SCAN": 82, "r²SCAN": 76}, "[0 1 0]": {"HSE06": 29, "DD-r²SCAN": 29, "r²SCAN": 50}}}}, {"charge": -1, "net_spin_μB": 0, "structure_in_HSE06": {"point_group_within_0.1_Å": "1", "in_words": "One B has 3 C at 1.59 to 1.71 Å, and lies 0.15 Å from a site of Si, which in the perfect crystal has 4 neighbours at a mean 1.89 Å. One Be has 3 C at 1.78 to 1.80 Å, and lies 0.37 Å from a site of Si, which in the perfect crystal has 4 neighbours at a mean 1.89 Å. The host's other largest moves are C by 0.50 Å.", "nearest_atoms_Å": ["Be -1.66 0.04 0.03", "B 1.66 -0.04 -0.03", "C 0.68 -1.06 -0.75", "C 1.72 1.53 -0.68", "C 1.71 -0.12 1.67", "C -1.35 1.62 -0.73", "C -1.37 -0.14 1.79", "C -2.89 -1.03 -0.72"]}, "Bader_charges_and_volumes_in_HSE06": "B +1.77 e and 3.2 Å³; Be +1.65 e and 2.0 Å³", "elastic_dipole_eV": {"HSE06": [-13.0, -8.0, -4.1, 1.0, -2.2, -1.5], "DD-r²SCAN": [-12.5, -7.8, -3.8, 1.0, -2.3, -1.4], "r²SCAN": [-12.2, -8.8, -4.0, 0.5, -1.5, -0.2]}, "relaxation_volume_Å3": {"HSE06": -5.8, "DD-r²SCAN": -5.5, "r²SCAN": -5.9}, "relaxation_volume_with_the_Fermi_level_at_the_conduction_band_Å3": {"HSE06": -6.1, "DD-r²SCAN": -5.9, "r²SCAN": -6.2}, "slopes_of_the_formation_energy": {"meV_per_%_of_biaxial_strain": {"(0 0 1)": {"HSE06": 201, "DD-r²SCAN": 196, "r²SCAN": 203}}, "meV_per_%_of_strain_under_uniaxial_stress": {"[1 0 0]": {"HSE06": 110, "DD-r²SCAN": 107, "r²SCAN": 101}, "[1 1 0]": {"HSE06": 80, "DD-r²SCAN": 79, "r²SCAN": 73}, "[0 1 0]": {"HSE06": 49, "DD-r²SCAN": 49, "r²SCAN": 69}}}}, {"charge": -2, "net_spin_μB": 1, "structure_in_HSE06": {"point_group_within_0.04_Å": "1", "in_words": "One B has 4 C at 1.67 to 1.79 Å, and lies on a site of Si, which in the perfect crystal has 4 neighbours at a mean 1.89 Å. One Be has 3 C at 1.81 to 1.83 Å, and lies 0.23 Å from a site of Si, which in the perfect crystal has 4 neighbours at a mean 1.89 Å. The largest moments, in μB, are 0.49 on C.", "nearest_atoms_Å": ["Be -1.63 0.05 0.04", "B 1.63 -0.05 -0.04", "C 0.37 -0.95 -0.67", "C 1.63 1.60 -0.63", "C 1.62 -0.06 1.73", "C 3.08 -0.90 -0.64", "C -1.45 1.71 -0.67", "C -1.46 -0.06 1.85", "C -2.99 -0.95 -0.67"]}, "Bader_charges_and_volumes_in_HSE06": "B +1.77 e and 3.2 Å³; Be +1.65 e and 2.0 Å³", "elastic_dipole_eV": {"HSE06": [-10.5, -12.3, -3.2, -0.3, -0.4, 0.1], "DD-r²SCAN": [-10.0, -12.0, -2.6, -0.3, -0.5, 0.0], "r²SCAN": [-10.6, -12.2, -2.7, -0.3, -0.5, 0.2]}, "relaxation_volume_Å3": {"HSE06": -5.9, "DD-r²SCAN": -5.6, "r²SCAN": -6.0}, "relaxation_volume_with_the_Fermi_level_at_the_conduction_band_Å3": {"HSE06": -6.7, "DD-r²SCAN": -6.5, "r²SCAN": -6.7}, "slopes_of_the_formation_energy": {"meV_per_%_of_biaxial_strain": {"(0 0 1)": {"HSE06": 222, "DD-r²SCAN": 215, "r²SCAN": 224}}, "meV_per_%_of_strain_under_uniaxial_stress": {"[1 0 0]": {"HSE06": 76, "DD-r²SCAN": 74, "r²SCAN": 80}, "[1 1 0]": {"HSE06": 92, "DD-r²SCAN": 92, "r²SCAN": 93}, "[0 1 0]": {"HSE06": 94, "DD-r²SCAN": 92, "r²SCAN": 96}}}}], "levels": [{"transition": "(0/-1)", "above_the_valence_band_eV": {"HSE06": 0.3, "DD-r²SCAN": 0.45, "r²SCAN": 0.21}, "growth_of_its_distance_from_the_valence_band_meV_per_GPa": {"HSE06": 0, "DD-r²SCAN": 0, "r²SCAN": 1}, "growth_of_its_distance_from_the_conduction_band_meV_per_GPa": {"HSE06": 2, "DD-r²SCAN": 3, "r²SCAN": 1}}, {"transition": "(-1/-2)", "above_the_valence_band_eV": {"HSE06": 1.27, "DD-r²SCAN": 1.3, "r²SCAN": 0.92}, "growth_of_its_distance_from_the_valence_band_meV_per_GPa": {"HSE06": -1, "DD-r²SCAN": -1, "r²SCAN": -1}, "growth_of_its_distance_from_the_conduction_band_meV_per_GPa": {"HSE06": 4, "DD-r²SCAN": 4, "r²SCAN": 3}}], "agreement_of_the_methods": "Each of the defect's volumes and slopes has 3 methods. Of the 17 that aren't close to zero, they agree on every sign, and their range is a median 7% of the largest size.", "series_in_HSE06": {"hydrostatic_pressure": {"volume_change_%": [-1.5, 0.0, 1.5], "pressure_GPa": [3.6, 0.0, -3.38], "band_gap_eV": [3.154, 3.146, 3.137], "charge_0": {"change_in_formation_energy_meV": [-133, 0, 120], "mean_distance_from_Be_to_its_3_nearest_C_Å": [1.79, 1.802, 1.815], "mean_distance_from_B_to_its_3_nearest_C_Å": [1.656, 1.663, 1.669]}, "charge_-1": {"change_in_formation_energy_meV": [-132, 0, 120], "mean_distance_from_B_to_its_3_nearest_C_Å": [1.657, 1.664, 1.67], "mean_distance_from_Be_to_its_3_nearest_C_Å": [1.779, 1.79, 1.801]}, "charge_-2": {"change_in_formation_energy_meV": [-136, 0, 124], "mean_distance_from_B_to_its_4_nearest_C_Å": [1.732, 1.742, 1.752], "mean_distance_from_Be_to_its_3_nearest_C_Å": [1.811, 1.821, 1.83]}, "(0/-1)_above_the_valence_band_eV": [0.301, 0.3, 0.299], "(-1/-2)_above_the_valence_band_eV": [1.261, 1.266, 1.27]}, "biaxial_strain_on_(0 0 1)": {"strain_%": [-2.0, -1.0, 0.0, 1.0, 2.0], "stress_GPa": [-13.71, -6.58, 0.0, 6.06, 11.62], "volume_change_per_unit_strain": 1.8, "band_gap_eV": [2.986, 3.073, 3.146, 3.145, 3.042], "rise_of_the_valence_top_beyond_its_mean_slope_meV": [14, 3, 0, 62, 158], "charge_0": {"change_in_formation_energy_meV": [-501, -226, 0, 175, 294], "mean_distance_from_Be_to_its_3_nearest_C_Å": [1.78, 1.79, 1.802, 1.82, 1.838], "mean_distance_from_B_to_its_3_nearest_C_Å": [1.649, 1.656, 1.663, 1.669, 1.674]}, "charge_-1": {"change_in_formation_energy_meV": [-497, -225, 0, 121, 174], "mean_distance_from_B_to_its_3_nearest_C_Å": [1.65, 1.657, 1.664, 1.671, 1.677], "mean_distance_from_Be_to_its_3_nearest_C_Å": [1.769, 1.779, 1.79, 1.8, 1.811]}, "charge_-2": {"change_in_formation_energy_meV": [-546, -247, 0, 81, 61], "mean_distance_from_B_to_its_4_nearest_C_Å": [1.72, 1.731, 1.742, 1.753, 1.764], "mean_distance_from_Be_to_its_3_nearest_C_Å": [1.805, 1.813, 1.821, 1.829, 1.836]}, "(0/-1)_above_the_valence_band_eV": [0.304, 0.301, 0.3, 0.246, 0.18], "(-1/-2)_above_the_valence_band_eV": [1.217, 1.243, 1.266, 1.225, 1.152]}, "uniaxial_stress_along_[1 0 0]_unless_another_is_named": {"strain_%": [-1.0, 0.0, 1.0], "stress_GPa": [-5.12, 0.0, 4.87], "volume_change_per_unit_strain": 0.71, "band_gap_eV": [3.04, 3.146, 3.068], "rise_of_the_valence_top_beyond_its_mean_slope_meV": [55, 0, 50], "charge_0": {"direction": ["[1 0 0]", null, "[0 1 0]"], "change_in_formation_energy_meV": [-135, 0, 11], "mean_distance_from_Be_to_its_3_nearest_C_Å": [1.792, 1.802, 1.804], "mean_distance_from_B_to_its_3_nearest_C_Å": [1.656, 1.663, 1.656]}, "charge_-1": {"direction": ["[1 0 0]", null, "[0 1 0]"], "change_in_formation_energy_meV": [-183, 0, -18], "mean_distance_from_B_to_its_3_nearest_C_Å": [1.654, 1.664, 1.656], "mean_distance_from_Be_to_its_3_nearest_C_Å": [1.788, 1.79, 1.792]}, "charge_-2": {"direction": ["[0 1 0]", null, "[1 0 0]"], "change_in_formation_energy_meV": [-214, 0, -30], "mean_distance_from_B_to_its_4_nearest_C_Å": [1.737, 1.742, 1.745], "mean_distance_from_Be_to_its_3_nearest_C_Å": [1.82, 1.821, 1.821]}, "(0/-1)_above_the_valence_band_eV": [0.252, 0.3, 0.271], "(-1/-2)_above_the_valence_band_eV": [1.234, 1.266, 1.253]}}, "run_times": ["HSE06 relaxation and search for lower states of the perfect supercell, in the DFT code (400 atoms): 36 s on one H200.", "HSE06 relaxation and search for lower states, in the DFT code, 3 runs (400 atoms): 32 to 41 s each on one H100.", "HSE06 relaxations and searches for lower states under strain of the perfect supercell, in the DFT code, 4 runs (400 atoms): 63 to 113 s each on one H200.", "HSE06 relaxations and searches for lower states under strain, in the DFT code, 3 runs (400 atoms): 189 to 292 s each on one H100.", "DD-r²SCAN relaxation and search for lower states of the perfect supercell, in the DFT code (400 atoms): 45 s on one H100.", "DD-r²SCAN relaxation and search for lower states, in the DFT code, 3 runs (400 atoms): 40 to 60 s each on one H100.", "r²SCAN relaxation and search for lower states of the perfect supercell, in the DFT code (400 atoms): 122 s on 16 vCPUs (AMD EPYC).", "r²SCAN relaxation and search for lower states, in the DFT code, 3 runs (400 atoms): 302 to 355 s each on 16 vCPUs (AMD EPYC 9755, Intel Xeon 6975P-C)."]}